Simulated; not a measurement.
{"material": "Pm-3m YAg(110) on Cm InGa₃N₄(010) [wurtzite (11-20)]", "family": "metals on semiconductors and insulators", "design": {"substrate": "InGa3N4", "film": "YAg", "fit": 1}, "method": "One abrupt interface between two stoichiometric slabs in vacuum, at 0 K, with the film strained to the substrate. Indices are on the axes of each space group's standard setting. Each crystal was relaxed beforehand in r²SCAN+rVV10 in VASP. The learned potential PET-MAD ranked its faces and endings, and with D3 chose the arrangement, and but for magnetic metals and some other magnets set the film's thinning and inner displacements and each slab's far face, which DFT holds as they are. r²SCAN+rVV10 in our DFT code (PAW, 480 eV, dipole correction) relaxed up to 6 Å on each side of the interface, and the same atoms of each slab alone, for up to three pairs of endings. The values are those of the pair with the highest work of separation less the cost of its two cuts, which is the potential's less what the bare slabs gain in DFT. Band edges are those of the unstrained bulk crystals in HSE06, plus any spin–orbit shift from r²SCAN in VASP, lined up by the atoms' potentials in each slab's middle, and followed to the interface along any field there.", "check_against_measurements": {"summary": "The barriers were compared with published measurements on 249 pairs, whatever face was measured and with a pair's two barriers related by its measured gap, and were 0.45 eV off for electrons and 0.53 for holes (root mean square), with the largest misses on wide gaps. Their differences between two substrates under one metal beat predicting none, though for electrons only narrowly without the gaps of over 5 eV, but those between two metals on one substrate didn't: they were 0.44 eV off against 0.38, though 70% of those measured at 0.2 eV or more had the right sign. The works were compared with those of 62 pairs, mostly from liquid drops on ceramics or glass and then raised by 28% (the median by which the solid metals' calculated surface energies exceed their liquids' measured surface tensions), and were 0.76 J/m² too high on average, most of all on nitrides, SiC and diamond, and their differences were worse than predicting none (1.04 against 0.54 J/m²). The dipole is unchecked. Where two metals' barriers were calculated to differ by 0.65 eV or more, the measured difference was typically a third of that, so a ranking of metals is the calculation's, and may not hold in real contacts. The 25 electron barriers that were calculated at 0.6 eV or less, with 1.5 eV or more for holes, were 0.5 eV too low on average. About a fifth of the library was added after this comparison: most of its magnets, ordered alloys and semimetals, every crystal of over 24 atoms, and those with Pr, Nd or a noble gas. Eleven electron barriers with those metals, seven of them Cr's, were then 0.77 eV off, or 0.43 without Cr on BN, which was 2.2 eV too low. Three more were stopped unfinished.", "properties": {"electron barrier": {"bar": "missed, with an error in a change of substrate of 0.63 eV, against a bar of 0.40 and 1.31 for predicting no change", "least_change_taken_as_resolved": "0.65 eV"}, "hole barrier": {"bar": "missed, with an error in a change of substrate of 0.80 eV, against a bar of 0.40 and 1.71 for predicting no change", "least_change_taken_as_resolved": "0.8 eV"}}, "failed": {"a barrier's change between two metals on one substrate": "an error of 0.44 eV, against a bar of 0.40 and 0.38 for predicting no change", "work of separation": "an error in a change of 1.04 J/m², against a bar of 0.45 and 0.54 for predicting no change"}}, "known_limit": "Against measurements of liquid metals on crystals with a gap, this method's works of separation did worse than predicting no change. They are those of ideal, clean faces, and can be many times the measured ones, above all on diamond, SiC and nitrides. Our DFT code often warns that a k-mesh, which is shifted off Γ, lacks the crystal's symmetry. For 107 bulk crystals with that warning, the HSE06 gaps were within 0.1 eV of VASP's. Its effect on the slabs is untested.", "warnings": ["InGa₃N₄ is a small ordered cell, which stands for a crystal whose mixed atoms are usually disordered. Its gap and band edges may differ from a random one's by a few tenths of an eV.", "Nothing tests how far the two crystals would react in time, or whether this interface could be grown. Other faces, endings or oxygen contents can give very different values."], "caution": "Some of these results are doubtful; see the notes after them.", "substrate": {"formula": "InGa3N4", "space_group": "Cm", "lattice_lengths_A": [12.058, 3.263, 5.677], "face": "(010)", "cells_in_the_ending": 1, "outer_planes_before_relaxing": "InGa₃N₄, InGa₃N₄ at 1.6 Å", "on_the_relaxed_bare_face": "each element's outermost atom lies at a depth of 0.0 Å for N, 0.1 Å for In and 0.4 Å for Ga", "hse06_gap_eV": 2.19, "r2scan_rvv10_gap_without_spin_orbit_coupling_eV": 1.36, "spin_orbit_coupling_included": true, "bare_ionisation_energy_eV": 6.17, "bare_electron_affinity_eV": 3.99}, "film": {"formula": "YAg", "space_group": "Pm-3m", "lattice_lengths_A": [3.61, 3.61, 3.61], "face": "(110)", "cells_in_the_ending": 1, "outer_planes_before_relaxing": "YAg, YAg at 2.6 Å", "on_the_relaxed_bare_face": "each element's outermost atom lies at a depth of 0.0 Å for Y and 0.2 Å for Ag", "note": "The lattice lengths are the unstrained crystal's, and the bare levels the strained film's.", "bare_work_function_eV": 3.36}, "fit": "6 cells of YAg(110) on 2 of InGa₃N₄(010), with [1-10] along [101], in 121.1 Å² and 284 atoms; the film is strained by +5.0% and +4.3% in the plane and −4.0% along its normal", "values": {"electron_barrier_eV": 0.26, "hole_barrier_eV": 1.92, "work_of_separation_J_per_m2": 2.45, "shortest_distance_across_A": 2.16, "interface_dipole_eV": -0.89}, "standard_errors": {"electron_barrier_eV": 0.2, "hole_barrier_eV": 0.2, "interface_dipole_eV": 0.2}, "definitions": {"electron_barrier_eV": "The substrate's conduction edge less the Fermi level.", "hole_barrier_eV": "The Fermi level less the substrate's valence edge.", "work_of_separation_J_per_m2": "The energy to part the interface into two relaxed slabs, with the film still strained.", "shortest_distance_across_A": "The shortest distance between an atom of the substrate and one of the film.", "interface_dipole_eV": "How far joining raises the film's levels against the substrate's, from where a common vacuum level puts them.", "standard_errors": "Rough allowances for tied endings, a field in a slab, charge in r²SCAN's bands or a semimetal's gap on the k-mesh. They aren't statistical, and leave out the method's own error."}, "search": ["the learned potential PET-MAD, with D3's dispersion, relaxed 32 placings, and has a work of separation of 2.35 J/m² for this one", "InGa₃N₄ ends, before relaxing and in one cell of its face, in InGa₃N₄, InGa₃N₄ at 1.6 Å", "YAg ends, before relaxing and in one cell of its face, in YAg, YAg at 2.6 Å", "InGa₃N₄'s indices are on its ordered cell's axes, and its (010) is the (11-20) face of its parent wurtzite"], "other_endings": [], "bonding": "shortest distance across 2.16 Å (Y–N, the film's atom first); contacts within 1.17 times their covalent radii and 0.7 Å of both atoms' shortest: Y–N 7.4 per nm² at 2.16–2.47 Å, Ag–N 1.7 per nm² at 2.39–2.52 Å, Y–Ga 2.5 per nm² at 2.63–2.90 Å, Ag–Ga 5.0 per nm² at 2.63–2.95 Å, Ag–In 2.5 per nm² at 2.82–3.07 Å, Y–In 0.8 per nm² at 2.94 Å", "structure": {"cell_A": [[0.051, 10.665, 0.0], [-11.353, 0.0, 0.0], [0.0, 0.0, 48.0]], "symbols": "In Ga Ga Ga N N N N In Ga Ga Ga N N N N In Ga Ga Ga N N N N In Ga Ga Ga N N N N In Ga Ga Ga N N N N In Ga Ga Ga N N N N In Ga Ga Ga N N N N In Ga Ga Ga N N N N In Ga Ga Ga N N N N In Ga Ga Ga N N N N In Ga Ga Ga N N N N In Ga Ga Ga N N N N In Ga Ga Ga N N N N In Ga Ga Ga N N N N In Ga Ga Ga N N N N In Ga Ga Ga N N N N In Ga Ga Ga N N N N In Ga Ga Ga N N N N In Ga Ga Ga N N N N In Ga Ga Ga N N N N In Ga Ga Ga N N N N In Ga Ga Ga N N N N In Ga Ga Ga N N N N In Ga Ga Ga N N N N In Ga Ga Ga N N N N In Ga Ga Ga N N N N In Ga Ga Ga N N N N In Ga Ga Ga N N N N Y Ag Y Ag Y Ag Y Ag Y Ag Y Ag Y Ag Y Ag Y Ag Y Ag Y Ag Y Ag Y Ag Y Ag Y Ag Y Ag Y Ag Y Ag Y Ag Y Ag Y Ag Y Ag Y Ag Y Ag Y Ag Y Ag Y Ag Y Ag Y Ag Y Ag", "substrate_atoms": 224, "positions_from_the_learned_potential_A": [[-2.91, 5.26, 7.54], [-4.49, 2.55, 7.84], [-3.04, 10.59, 7.81], [-4.52, 7.87, 7.9], [-2.78, 3.23, 7.6], [-4.68, 0.77, 7.39], [-2.88, 8.75, 7.73], [-4.81, 6.09, 7.55], [-5.72, 0.02, 9.07], [-1.85, 8.04, 9.2], [0.02, 5.36, 9.13], [-1.86, 2.66, 9.18], [-5.66, 8.57, 9.26], [-1.75, 6.1, 9.09], [-11.34, 3.35, 9.19], [-2.03, 0.7, 9.21], [-2.79, 5.35, 10.79], [-4.71, 2.7, 10.86], [-2.88, 0.01, 10.85], [-4.7, 7.96, 10.87], [-2.81, 3.22, 10.84], [-4.66, 0.77, 10.77], [-2.83, 8.67, 10.86], [-4.82, 6.0, 10.82], [-5.67, 0.0, 12.45], [-1.86, 8.04, 12.45], [-0.0, 5.35, 12.45], [-1.9, 2.62, 12.45], [-5.63, 8.54, 12.45], [-1.76, 6.12, 12.45], [-0.01, 3.35, 12.45], [-2.0, 0.67, 12.45], [-2.81, 5.33, 14.09], [-4.73, 2.71, 14.09], [-2.87, 0.02, 14.09], [-4.71, 7.96, 14.09], [-2.82, 3.21, 14.09], [-4.63, 0.78, 14.09], [-2.83, 8.68, 14.09], [-4.82, 6.0, 14.09], [-5.67, 0.0, 15.72], [-1.86, 8.04, 15.72], [-0.0, 5.35, 15.72], [-1.9, 2.62, 15.72], [-5.63, 8.54, 15.72], [-1.76, 6.12, 15.72], [-0.01, 3.35, 15.72], [-2.0, 0.67, 15.72], [-2.81, 5.33, 17.35], [-4.73, 2.71, 17.35], [-2.87, 0.02, 17.35], [-4.71, 7.96, 17.35], [-2.82, 3.21, 17.35], [-4.63, 0.78, 17.35], [-2.83, 8.68, 17.35], [-4.82, 6.0, 17.35], [-5.67, 0.0, 18.98], [-1.86, 8.04, 18.98], [-0.0, 5.35, 18.98], [-1.9, 2.62, 18.98], [-5.63, 8.54, 18.98], [-1.76, 6.12, 18.98], [-0.01, 3.35, 18.98], [-2.0, 0.67, 18.98], [-2.81, 5.33, 20.61], [-4.73, 2.71, 20.61], [-2.87, 0.02, 20.61], [-4.71, 7.96, 20.61], [-2.82, 3.21, 20.61], [-4.63, 0.78, 20.61], [-2.83, 8.68, 20.61], [-4.82, 6.0, 20.61], [-5.67, 0.0, 22.24], [-1.86, 8.04, 22.24], [-0.0, 5.35, 22.24], [-1.9, 2.62, 22.24], [-5.63, 8.54, 22.24], [-1.76, 6.12, 22.24], [-0.01, 3.35, 22.24], [-2.0, 0.67, 22.24], [-2.81, 5.33, 23.88], [-4.73, 2.71, 23.88], [-2.87, 0.02, 23.88], [-4.71, 7.96, 23.88], [-2.82, 3.21, 23.88], [-4.63, 0.78, 23.88], [-2.83, 8.68, 23.88], [-4.82, 6.0, 23.88], [-5.59, 10.66, 25.56], [-1.86, 8.05, 25.46], [0.0, 5.34, 25.48], [-1.9, 2.61, 25.46], [-5.62, 8.53, 25.51], [-1.76, 6.12, 25.52], [-0.04, 3.34, 25.46], [-1.97, 0.66, 25.5], [-2.82, 5.33, 27.13], [-4.75, 2.62, 27.13], [-2.78, 0.03, 27.14], [-4.71, 7.9, 27.13], [-2.87, 3.21, 27.06], [-4.58, 0.69, 27.25], [-2.83, 8.68, 27.11], [-4.86, 5.94, 27.17], [-5.29, 10.52, 29.08], [-1.76, 8.09, 28.62], [-0.07, 5.31, 28.7], [-1.9, 2.7, 28.65], [-5.71, 8.44, 28.71], [-1.83, 6.15, 28.82], [-0.07, 3.38, 28.59], [-1.83, 0.72, 28.7], [-8.59, 5.26, 7.54], [-10.17, 2.55, 7.84], [-8.72, 10.59, 7.81], [-10.2, 7.87, 7.9], [-8.46, 3.23, 7.6], [-10.36, 0.77, 7.39], [-8.56, 8.75, 7.73], [-10.48, 6.09, 7.55], [-0.05, 0.02, 9.07], [-7.53, 8.04, 9.2], [-5.65, 5.36, 9.13], [-7.54, 2.66, 9.18], [0.01, 8.57, 9.26], [-7.43, 6.1, 9.09], [-5.66, 3.35, 9.19], [-7.7, 0.7, 9.21], [-8.47, 5.35, 10.79], [-10.38, 2.7, 10.86], [-8.56, 0.01, 10.85], [-10.38, 7.96, 10.87], [-8.48, 3.22, 10.84], [-10.34, 0.77, 10.77], [-8.5, 8.67, 10.86], [-10.5, 6.0, 10.82], [-11.35, 0.0, 12.45], [-7.54, 8.04, 12.45], [-5.68, 5.35, 12.45], [-7.57, 2.62, 12.45], [-11.31, 8.54, 12.45], [-7.44, 6.12, 12.45], [-5.69, 3.35, 12.45], [-7.68, 0.67, 12.45], [-8.49, 5.33, 14.09], [-10.4, 2.71, 14.09], [-8.54, 0.02, 14.09], [-10.39, 7.96, 14.09], [-8.5, 3.21, 14.09], [-10.3, 0.78, 14.09], [-8.5, 8.68, 14.09], [-10.49, 6.0, 14.09], [-11.35, 0.0, 15.72], [-7.54, 8.04, 15.72], [-5.68, 5.35, 15.72], [-7.57, 2.62, 15.72], [-11.31, 8.54, 15.72], [-7.44, 6.12, 15.72], [-5.69, 3.35, 15.72], [-7.68, 0.67, 15.72], [-8.49, 5.33, 17.35], [-10.4, 2.71, 17.35], [-8.54, 0.02, 17.35], [-10.39, 7.96, 17.35], [-8.5, 3.21, 17.35], [-10.3, 0.78, 17.35], [-8.5, 8.68, 17.35], [-10.49, 6.0, 17.35], [-11.35, 0.0, 18.98], [-7.54, 8.04, 18.98], [-5.68, 5.35, 18.98], [-7.57, 2.62, 18.98], [-11.31, 8.54, 18.98], [-7.44, 6.12, 18.98], [-5.69, 3.35, 18.98], [-7.68, 0.67, 18.98], [-8.49, 5.33, 20.61], [-10.4, 2.71, 20.61], [-8.54, 0.02, 20.61], [-10.39, 7.96, 20.61], [-8.5, 3.21, 20.61], [-10.3, 0.78, 20.61], [-8.5, 8.68, 20.61], [-10.49, 6.0, 20.61], [-11.35, 0.0, 22.24], [-7.54, 8.04, 22.24], [-5.68, 5.35, 22.24], [-7.57, 2.62, 22.24], [-11.31, 8.54, 22.24], [-7.44, 6.12, 22.24], [-5.69, 3.35, 22.24], [-7.68, 0.67, 22.24], [-8.49, 5.33, 23.88], [-10.4, 2.71, 23.88], [-8.54, 0.02, 23.88], [-10.39, 7.96, 23.88], [-8.5, 3.21, 23.88], [-10.3, 0.78, 23.88], [-8.5, 8.68, 23.88], [-10.49, 6.0, 23.88], [-11.29, 0.04, 25.6], [-7.51, 8.05, 25.42], [-5.69, 5.33, 25.51], [-7.54, 2.66, 25.44], [0.02, 8.58, 25.46], [-7.46, 6.12, 25.59], [-5.68, 3.33, 25.5], [-7.64, 0.71, 25.5], [-8.45, 5.48, 27.36], [-10.43, 2.73, 27.04], [-8.45, 0.19, 27.18], [-10.4, 7.98, 27.01], [-8.57, 3.35, 26.96], [-10.26, 0.81, 27.32], [-8.57, 8.84, 26.93], [-10.5, 6.03, 27.13], [-11.03, 10.57, 29.17], [-7.59, 8.37, 28.43], [-5.28, 5.08, 28.92], [-7.72, 2.84, 28.55], [-11.21, 8.47, 28.69], [-8.03, 6.63, 29.22], [-5.78, 3.25, 28.67], [-7.47, 0.85, 28.84], [-2.4, 6.99, 40.61], [-4.28, 9.65, 40.49], [-2.39, 9.65, 38.2], [-4.3, 6.98, 38.28], [-2.4, 6.99, 35.76], [-4.28, 9.66, 35.76], [-2.45, 9.61, 33.58], [-4.46, 7.19, 33.31], [-2.82, 6.21, 30.74], [-3.97, 9.03, 31.1], [-2.43, 1.66, 40.61], [-4.31, 4.32, 40.49], [-2.41, 4.32, 38.2], [-4.32, 1.65, 38.28], [-2.43, 1.66, 35.76], [-4.31, 4.32, 35.76], [-2.27, 4.1, 33.35], [-4.42, 1.78, 33.24], [-2.46, 0.79, 30.75], [-3.67, 3.43, 30.73], [-6.18, 6.99, 40.61], [-8.07, 9.65, 40.49], [-6.17, 9.65, 38.2], [-8.08, 6.98, 38.28], [-6.19, 6.99, 35.76], [-8.07, 9.66, 35.76], [-6.28, 9.77, 33.21], [-8.08, 7.01, 33.26], [-6.33, 7.23, 30.59], [-8.34, 10.21, 30.64], [-6.21, 1.66, 40.61], [-8.09, 4.32, 40.49], [-6.2, 4.32, 38.2], [-8.11, 1.65, 38.28], [-6.21, 1.66, 35.76], [-8.09, 4.32, 35.76], [-6.08, 4.48, 33.3], [-8.22, 1.6, 33.15], [-6.39, 2.07, 30.68], [-8.19, 4.6, 30.9], [-9.97, 6.99, 40.61], [-0.5, 9.65, 40.49], [-9.96, 9.65, 38.2], [-0.51, 6.98, 38.28], [-9.97, 6.99, 35.76], [-0.5, 9.66, 35.76], [-10.08, 9.81, 33.08], [-0.48, 7.06, 33.4], [-9.85, 7.5, 30.25], [-1.12, 8.74, 31.21], [-9.99, 1.66, 40.61], [-0.52, 4.32, 40.49], [-9.98, 4.32, 38.2], [-0.54, 1.65, 38.28], [-10.0, 1.66, 35.76], [-0.52, 4.32, 35.76], [-9.82, 4.33, 33.47], [-0.44, 1.71, 33.27], [-10.32, 2.62, 30.4], [-0.05, 5.25, 31.33]], "relaxed_positions_A": [[-2.91, 5.26, 7.54], [-4.49, 2.55, 7.84], [-3.04, 10.59, 7.81], [-4.52, 7.87, 7.9], [-2.78, 3.23, 7.6], [-4.68, 0.77, 7.39], [-2.88, 8.75, 7.73], [-4.81, 6.09, 7.55], [-5.72, 0.02, 9.07], [-1.85, 8.04, 9.2], [0.02, 5.36, 9.13], [-1.86, 2.66, 9.18], [-5.66, 8.57, 9.26], [-1.75, 6.1, 9.09], [-11.34, 3.35, 9.19], [-2.03, 0.7, 9.21], [-2.79, 5.35, 10.79], [-4.71, 2.7, 10.86], [-2.88, 0.01, 10.85], [-4.7, 7.96, 10.87], [-2.81, 3.22, 10.84], [-4.66, 0.77, 10.77], [-2.83, 8.67, 10.86], [-4.82, 6.0, 10.82], [-5.67, 0.0, 12.45], [-1.86, 8.04, 12.45], [-0.0, 5.35, 12.45], [-1.9, 2.62, 12.45], [-5.63, 8.54, 12.45], [-1.76, 6.12, 12.45], [-0.01, 3.35, 12.45], [-2.0, 0.67, 12.45], [-2.81, 5.33, 14.09], [-4.73, 2.71, 14.09], [-2.87, 0.02, 14.09], [-4.71, 7.96, 14.09], [-2.82, 3.21, 14.09], [-4.63, 0.78, 14.09], [-2.83, 8.68, 14.09], [-4.82, 6.0, 14.09], [-5.67, 0.0, 15.72], [-1.86, 8.04, 15.72], [-0.0, 5.35, 15.72], [-1.9, 2.62, 15.72], [-5.63, 8.54, 15.72], [-1.76, 6.12, 15.72], [-0.01, 3.35, 15.72], [-2.0, 0.67, 15.72], [-2.81, 5.33, 17.35], [-4.73, 2.71, 17.35], [-2.87, 0.02, 17.35], [-4.71, 7.96, 17.35], [-2.82, 3.21, 17.35], [-4.63, 0.78, 17.35], [-2.83, 8.68, 17.35], [-4.82, 6.0, 17.35], [-5.67, 0.0, 18.98], [-1.86, 8.04, 18.98], [-0.0, 5.35, 18.98], [-1.9, 2.62, 18.98], [-5.63, 8.54, 18.98], [-1.76, 6.12, 18.98], [-0.01, 3.35, 18.98], [-2.0, 0.67, 18.98], [-2.81, 5.33, 20.61], [-4.73, 2.71, 20.61], [-2.87, 0.02, 20.61], [-4.71, 7.96, 20.61], [-2.82, 3.21, 20.61], [-4.63, 0.78, 20.61], [-2.83, 8.68, 20.61], [-4.82, 6.0, 20.61], [-5.67, 0.0, 22.24], [-1.86, 8.04, 22.24], [-0.0, 5.35, 22.24], [-1.9, 2.62, 22.24], [-5.63, 8.54, 22.24], [-1.76, 6.12, 22.24], [-0.01, 3.35, 22.24], [-2.0, 0.67, 22.24], [-2.81, 5.33, 23.88], [-4.73, 2.71, 23.88], [-2.87, 0.02, 23.88], [-4.71, 7.96, 23.88], [-2.82, 3.21, 23.88], [-4.63, 0.78, 23.88], [-2.83, 8.68, 23.88], [-4.82, 6.0, 23.88], [-5.59, 10.67, 25.57], [-1.86, 8.05, 25.47], [0.0, 5.34, 25.5], [-1.91, 2.61, 25.47], [-5.62, 8.54, 25.5], [-1.76, 6.12, 25.53], [-0.04, 3.34, 25.45], [-1.97, 0.66, 25.49], [-2.81, 5.33, 27.16], [-4.75, 2.62, 27.13], [-2.78, 0.03, 27.15], [-4.73, 7.91, 27.14], [-2.87, 3.21, 27.06], [-4.57, 0.7, 27.23], [-2.83, 8.68, 27.1], [-4.85, 5.95, 27.16], [-5.3, 10.55, 29.06], [-1.76, 8.08, 28.61], [-0.06, 5.29, 28.7], [-1.92, 2.71, 28.67], [-5.71, 8.46, 28.71], [-1.81, 6.14, 28.85], [-0.08, 3.36, 28.58], [-1.85, 0.71, 28.73], [-8.59, 5.26, 7.54], [-10.17, 2.55, 7.84], [-8.72, 10.59, 7.81], [-10.2, 7.87, 7.9], [-8.46, 3.23, 7.6], [-10.36, 0.77, 7.39], [-8.56, 8.75, 7.73], [-10.48, 6.09, 7.55], [-0.05, 0.02, 9.07], [-7.53, 8.04, 9.2], [-5.65, 5.36, 9.13], [-7.54, 2.66, 9.18], [0.01, 8.57, 9.26], [-7.43, 6.1, 9.09], [-5.66, 3.35, 9.19], [-7.7, 0.7, 9.21], [-8.47, 5.35, 10.79], [-10.38, 2.7, 10.86], [-8.56, 0.01, 10.85], [-10.38, 7.96, 10.87], [-8.48, 3.22, 10.84], [-10.34, 0.77, 10.77], [-8.5, 8.67, 10.86], [-10.5, 6.0, 10.82], [-11.35, 0.0, 12.45], [-7.54, 8.04, 12.45], [-5.68, 5.35, 12.45], [-7.57, 2.62, 12.45], [-11.31, 8.54, 12.45], [-7.44, 6.12, 12.45], [-5.69, 3.35, 12.45], [-7.68, 0.67, 12.45], [-8.49, 5.33, 14.09], [-10.4, 2.71, 14.09], [-8.54, 0.02, 14.09], [-10.39, 7.96, 14.09], [-8.5, 3.21, 14.09], [-10.3, 0.78, 14.09], [-8.5, 8.68, 14.09], [-10.49, 6.0, 14.09], [-11.35, 0.0, 15.72], [-7.54, 8.04, 15.72], [-5.68, 5.35, 15.72], [-7.57, 2.62, 15.72], [-11.31, 8.54, 15.72], [-7.44, 6.12, 15.72], [-5.69, 3.35, 15.72], [-7.68, 0.67, 15.72], [-8.49, 5.33, 17.35], [-10.4, 2.71, 17.35], [-8.54, 0.02, 17.35], [-10.39, 7.96, 17.35], [-8.5, 3.21, 17.35], [-10.3, 0.78, 17.35], [-8.5, 8.68, 17.35], [-10.49, 6.0, 17.35], [-11.35, 0.0, 18.98], [-7.54, 8.04, 18.98], [-5.68, 5.35, 18.98], [-7.57, 2.62, 18.98], [-11.31, 8.54, 18.98], [-7.44, 6.12, 18.98], [-5.69, 3.35, 18.98], [-7.68, 0.67, 18.98], [-8.49, 5.33, 20.61], [-10.4, 2.71, 20.61], [-8.54, 0.02, 20.61], [-10.39, 7.96, 20.61], [-8.5, 3.21, 20.61], [-10.3, 0.78, 20.61], [-8.5, 8.68, 20.61], [-10.49, 6.0, 20.61], [-11.35, 0.0, 22.24], [-7.54, 8.04, 22.24], [-5.68, 5.35, 22.24], [-7.57, 2.62, 22.24], [-11.31, 8.54, 22.24], [-7.44, 6.12, 22.24], [-5.69, 3.35, 22.24], [-7.68, 0.67, 22.24], [-8.49, 5.33, 23.88], [-10.4, 2.71, 23.88], [-8.54, 0.02, 23.88], [-10.39, 7.96, 23.88], [-8.5, 3.21, 23.88], [-10.3, 0.78, 23.88], [-8.5, 8.68, 23.88], [-10.49, 6.0, 23.88], [-11.29, 0.04, 25.61], [-7.5, 8.05, 25.45], [-5.69, 5.33, 25.52], [-7.54, 2.66, 25.45], [0.02, 8.58, 25.45], [-7.46, 6.12, 25.59], [-5.68, 3.33, 25.49], [-7.65, 0.72, 25.49], [-8.44, 5.5, 27.37], [-10.43, 2.73, 27.04], [-8.46, 0.18, 27.18], [-10.39, 7.99, 27.01], [-8.57, 3.37, 26.94], [-10.26, 0.81, 27.32], [-8.55, 8.82, 26.94], [-10.5, 6.03, 27.12], [-11.05, 10.58, 29.16], [-7.62, 8.46, 28.54], [-5.25, 5.07, 28.92], [-7.72, 2.84, 28.53], [-11.22, 8.48, 28.68], [-8.04, 6.61, 29.22], [-5.77, 3.25, 28.68], [-7.46, 0.84, 28.82], [-2.37, 6.92, 40.57], [-4.26, 9.58, 40.44], [-2.36, 9.58, 38.15], [-4.27, 6.91, 38.23], [-2.38, 6.92, 35.72], [-4.26, 9.58, 35.72], [-2.43, 9.46, 33.51], [-4.49, 7.15, 33.26], [-2.81, 6.27, 30.78], [-4.0, 9.02, 31.05], [-2.4, 1.59, 40.57], [-4.28, 4.25, 40.44], [-2.39, 4.25, 38.15], [-4.29, 1.58, 38.23], [-2.4, 1.59, 35.72], [-4.28, 4.25, 35.72], [-2.25, 4.01, 33.25], [-4.43, 1.74, 33.23], [-2.52, 0.85, 30.78], [-3.8, 3.48, 30.75], [-6.16, 6.92, 40.57], [-8.04, 9.58, 40.44], [-6.15, 9.58, 38.15], [-8.05, 6.91, 38.23], [-6.16, 6.92, 35.72], [-8.04, 9.58, 35.72], [-6.24, 9.73, 33.16], [-8.05, 6.93, 33.27], [-6.34, 7.18, 30.59], [-8.37, 10.23, 30.6], [-6.18, 1.59, 40.57], [-8.07, 4.25, 40.44], [-6.17, 4.25, 38.15], [-8.08, 1.58, 38.23], [-6.19, 1.59, 35.72], [-8.07, 4.25, 35.72], [-6.03, 4.42, 33.27], [-8.18, 1.51, 33.21], [-6.48, 2.03, 30.71], [-8.23, 4.66, 30.8], [-9.94, 6.92, 40.57], [-0.47, 9.58, 40.44], [-9.93, 9.58, 38.15], [-0.48, 6.91, 38.23], [-9.94, 6.92, 35.72], [-0.47, 9.58, 35.72], [-10.05, 9.78, 33.03], [-0.4, 7.1, 33.31], [-9.85, 7.5, 30.24], [-1.1, 8.8, 31.13], [-9.97, 1.59, 40.57], [-0.5, 4.25, 40.44], [-9.96, 4.25, 38.15], [-0.51, 1.58, 38.23], [-9.97, 1.59, 35.72], [-0.5, 4.25, 35.72], [-9.77, 4.27, 33.41], [-0.41, 1.66, 33.25], [-10.33, 2.62, 30.38], [-0.07, 5.23, 31.33]], "largest_force_eV_per_A": 0.041}, "notes_on_the_results": {"warnings": ["The Fermi level has reached r²SCAN's own conduction band, whose carriers hold it back, so the barriers are less sure. The edges are read just behind the relaxed atoms."]}, "run_times": ["structure search with the learned potential PET-MAD and D3 (284 atoms): 945 s on 16 vCPUs (AMD EPYC).", "r²SCAN+rVV10 potentials and edges of a bulk crystal in our DFT code (8 atoms): 13 s on 16 vCPUs (AMD EPYC).", "HSE06 band edges of a bulk crystal in our DFT code (8 atoms): 9 s on 16 vCPUs (Intel Xeon).", "r²SCAN+rVV10 relaxation of a slab in our DFT code, 3 runs (60 to 284 atoms): 72 to 3,046 s each on 16 vCPUs (AMD EPYC, Intel Xeon).", "r²SCAN+rVV10 single point of a slab in our DFT code (284 atoms): 560 s on 60 vCPUs (Intel Xeon).", "r²SCAN+rVV10 single point of a slab in our DFT code, 2 runs (60 to 224 atoms): 73 to 239 s each on 16 vCPUs (AMD EPYC)."]}